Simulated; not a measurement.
{"film": "amorphous In–Al–Zn oxide (In:Al:Zn = 3:1:2)", "defect": "an oxygen vacancy", "series": "Oxygen vacancies in amorphous In–Al–Zn oxide (In:Al:Zn = 3:1:2), from site to site", "method": "Plane-wave PAW DFT in our DFT code, at the one k-point (¼, ¼, ¼) and at the film's own fixed lattice. r²SCAN found the structures, with the middle of a smooth cutoff at 330 eV in the searches and then at 540 eV. HSE06, DD-PBE0 and HISS are single points at those structures, at 510 eV. DD-PBE0 has 1/ε∞ = 0.274 of exact exchange, by the film's calculated ε∞, and HISS is a double range-separated hybrid. An even number of electrons was relaxed without spin, and then tested for a lower magnetic state in r²SCAN, but in the hybrids only at saddles with a narrow gap. \"HSE06, relaxed\" is no single point, but has each structure converged again in HSE06. At each charge DFT relaxed starting structures about the site, and for a full shell that stayed there a learned potential proposed more. The lowest form at the site was taken, which needn't be the lowest in the cell. Where hops were searched, it then settled, step by step, into any lower minimum that it reaches with its electrons kept, either over less than 0.2 eV or, if that minimum is no hop away, by a way no higher than its lowest hop. Values are for the settled form unless they say otherwise. A vacancy lies at that O site of the perfect film which is left over when all O are matched to those by the least movement, so it can move while trapped electrons stay on some of the same metals. An ionised one often settles at another site, and its main level then includes that move. Annealing, which wasn't done, would let an ionised one find lower sites and the glass close up further about it, and so raise its levels. Where no other start held two electrons, some moved metals or an O by 1 to 3 Å to make room for them, and how fast such a form arises is unknown. A hop moves an O or H by over 1.5 Å to another site, or changes what an H is bonded to. It keeps any trapped electrons at every minimum and saddle on its way, and in r²SCAN has a barrier back of at least 0.15 eV. Its barrier is r²SCAN's highest saddle over the start, with no zero-point energy or correction for images. Where it has several, those within 0.1 eV of that one were tested too, and some lower ones, as where its prefactor is large. Its rate adds the waiting time over any of them that lengthens the wait by a quarter or more in some method. An untested one may still be the slowest. A rate is along that one way, and counts no time in any minimum but the start. A hop's end may fall further. A single hop may be undone, so these aren't the activation energies of diffusion. Climbing-image nudged elastic bands (NEBs) ran towards the likeliest neighbouring minima. A saddle was sought at each hump, and any that converged was relaxed down both sides, until saddles, or NEBs with no hump, joined the two ends, or a few rounds had run. The lowest hops found are given, with each sort of end in turn. Rates are from harmonic transition-state theory with quantum modes and no thermal expansion, times Skodje and Truhlar's tunnelling factor for a parabolic barrier. A prefactor is one saddle's rate divided by exp(−barrier/kT), so it includes the zero-point energy, which the barrier leaves out. Every method's rate has r²SCAN's prefactor, in which any other mode within 15 cm⁻¹ of zero counts as 15. The modes are the whole cell's, at the lower cutoff. Structures and charges are r²SCAN's. A metal counts as bonded to O and to H within 2.65 and 2.45 Å for In, 2.35 and 2.2 Å for Al and 2.5 and 2.25 Å for Zn. A bond to O is broken or made if it passes that by 0.15 Å on both sides. Coordinates are in Å from the O, the vacant site, the H or the middle of two H.", "film's_making": "The film is modelled by 6 cubic and periodic cells of 154 atoms, with no surface and no hydrogen of their own. They're fully oxidised (In at +3, Al at +3, Zn at +2), so no cation dopes them, and they have no carriers. A learned potential cooled each from a melt, at 30 K/ps from 1,900 to 700 K, at no pressure. Its cations began mixed at random, and cells so small can't show whether they would separate. r²SCAN relaxed the cells to zero pressure, though a cube keeps a shear stress, mostly of 1 to 2 GPa, and aged them: it put a vacancy (neutral, and +2) or a proton at each O, or a hydride beside each metal atom, relaxed, undid that and relaxed again, and kept forms that were over 0.04 eV lower with no O–O or metal–metal bond. A wider search can still find lower ones. A sputtered or ALD film isn't made so, and its structure may differ.", "known_errors": "A random sample of defects was repeated, across some tens of amorphous oxides of In or Sn with various other cations. At the same structures, 55 r²SCAN barriers differed in VASP by 0.04 eV (root mean square; 5% of their mean). Against the RPA at the same structures, 227 barriers differed by 14% of their mean in r²SCAN, 8% in HSE06, 7% in DD-PBE0 and 18% in HISS (root mean squares). On average r²SCAN's were 7% lower, and HISS's 7% higher. The following tests are of the same methods in amorphous In–Ga–Zn oxides, and not in this film. At 34 sites r²SCAN's search was repeated with twice the effort and another seed. Of their 50 lowest barriers, 37 stayed within 0.05 eV. The rest moved by a median of 24%, and three several-fold, mostly as the defect began in another form. At the full cutoff and with opposite finite differences, 12 hops' r²SCAN prefactors moved by 0.08 of a decade (root mean square; 20%), but the harmonic approximation itself wasn't tested. Converged again in cells eight times as large, in r²SCAN at the lower cutoff, 61 barriers moved by 0.10 eV (root mean square; 12% of their mean), and most where the defect rearranges the film widely. Nine more had saddles whose filled level lay over r²SCAN's conduction edge or within 0.3 eV of it, and at least four of those ionised. Even with their electrons kept at the defect, the nine fell by 25% on average (17% in HSE06 at those structures), and two by over 75%. ", "lab_check": "Nothing that this method gives for defects in this film has been checked against measurements. Against six measured amorphous oxides with Sn or Mg, HSE06's gaps were on average 31% too narrow, and HISS's and DD-PBE0's 12 and 15% off (root mean squares). What follows is of the same method in oxides of In, Ga and Zn alone. We found no measured barrier or rate that is known to be this defect's, so these values are unchecked. Models of films' anneals and transistors' drift that were built on like calculations have missed their tests against measurements.", "cell": {"atoms": "In33 Al11 Zn22 O88", "side_Å": 12.57, "film's_density_g/cm³": 5.88}, "site": "cell 3, site 127 (In2Zn2), an O that was chosen at random, apart from its cell's others", "charges": [{"charge": "+2", "start": {"vacant_O_site_in_the_perfect_film": {"its_metals_(and_how_many_O_each_has)": "Zn at 1.98 Å (4 O), Zn at 2.03 Å (4 O), In at 2.22 Å (6 O), In at 2.22 Å (5 O)", "Bader_charge_e": -1.28, "electron's_potential_energy_over_the_mean_at_O_eV": -0.17}}, "search": "13 relaxations at neighbouring places, 15 NEBs and 17 saddles", "hops": [{"hop": "the vacancy moves", "saddles_on_the_way": 1, "film's_change": {"furthest_move": "O by 2.41 Å", "move_over_0.5_Å": "1 O and 2 Zn", "bonds_broken": "2 Zn–O", "bonds_made": "2 Zn–O"}, "saddle": {"its_unstable_mode_moves_most": "O", "moving_O's_metals": "Zn at 2.01 Å (5 O), In at 2.02 Å (4 O), In at 2.07 Å (5 O)", "atoms_within_3.5_Å_of_the_moving_O_xyz": "O 0.00 0.00 0.00; Zn -1.66 0.47 -1.04; In 1.57 -0.14 -1.27; In -0.53 -1.03 1.71; Zn 0.35 2.58 0.61; O -2.38 0.23 1.21; O -1.18 2.39 -0.57; O 0.80 -2.64 1.38; O 1.55 1.75 -2.16; O 2.95 -1.32 -0.33; O -1.09 0.95 -3.01; O 1.15 -1.27 -2.95; O -0.52 2.45 2.33", "imaginary_wavenumber_cm⁻¹": 71}, "end": {"metals_about_the_emptied_site": "In2Zn2"}, "end_over_the_start_eV": {"r²SCAN": 0.0, "HSE06": 0.18, "DD-PBE0": 0.23, "HISS": 0.47, "HSE06, relaxed": 0.15}, "barrier_eV": {"r²SCAN": 0.26, "HSE06": 0.3, "DD-PBE0": 0.31, "HISS": 0.4, "HSE06, relaxed": 0.31}, "barrier's_range_across_methods": {"eV": 0.14, "percent_of_their_mean": 43}, "repeats": [{"method": "Exact exchange with RPA correlation in our DFT code, on r²SCAN's orbitals, with a screening cutoff of 200 eV and at the same k-point and structures. The program warns of so coarse a mesh, but in one InGaZnO₄ cell a 2×2×2 one moved a level and two barriers by under 0.01 eV (about 1% of a barrier).", "barrier_eV": 0.3}], "zero-point_change_eV": -0.03, "rates": {"100 °C": {"prefactor_THz": 6.3, "log10_of_the_rate_per_second": {"r²SCAN": 9.3, "HSE06": 8.8, "DD-PBE0": 8.6, "HISS": 7.5, "HSE06, relaxed": 8.6}, "range_in_decades": 1.8}, "250 °C": {"prefactor_THz": 5.5, "log10_of_the_rate_per_second": {"r²SCAN": 10.2, "HSE06": 9.9, "DD-PBE0": 9.7, "HISS": 8.9, "HSE06, relaxed": 9.8}, "range_in_decades": 1.3}, "400 °C": {"prefactor_THz": 5.2, "log10_of_the_rate_per_second": {"r²SCAN": 10.8, "HSE06": 10.5, "DD-PBE0": 10.4, "HISS": 9.7, "HSE06, relaxed": 10.4}, "range_in_decades": 1.0}}, "notes": ["In HISS there is little or no barrier back, so the end wouldn't last."]}, {"hop": "the vacancy moves", "saddles_on_the_way": 1, "film's_change": {"furthest_move": "O by 2.48 Å", "move_over_0.5_Å": "10 O, 7 In and 7 Zn", "bonds_broken": "5 In–O and 4 Zn–O", "bonds_made": "9 In–O and 4 Zn–O"}, "saddle": {"its_unstable_mode_moves_most": "O", "moving_O's_metals": "In at 1.99 Å (4 O), In at 2.06 Å (5 O)", "atoms_within_3.5_Å_of_the_moving_O_xyz": "O 0.00 0.00 0.00; In -1.27 0.89 -1.25; In 1.88 0.84 0.11; In -0.71 -2.86 0.31; O -1.89 -1.71 1.59; O 1.81 0.68 2.38; O 2.92 -0.87 -0.40; O 1.36 2.49 -1.25; O -3.09 0.13 -0.51; O -1.47 -0.25 -2.99", "imaginary_wavenumber_cm⁻¹": 65}, "end": {"metals_about_the_emptied_site": "In3"}, "end_over_the_start_eV": {"r²SCAN": -1.6, "HSE06": -1.53, "DD-PBE0": -1.52, "HISS": -1.44, "HSE06, relaxed": -1.56}, "barrier_eV": {"r²SCAN": 0.27, "HSE06": 0.22, "DD-PBE0": 0.2, "HISS": 0.17, "HSE06, relaxed": 0.22}, "barrier's_range_across_methods": {"eV": 0.1, "percent_of_their_mean": 48}, "zero-point_change_eV": 0.03, "rates": {"100 °C": {"prefactor_THz": 1.5, "log10_of_the_rate_per_second": {"r²SCAN": 8.5, "HSE06": 9.3, "DD-PBE0": 9.5, "HISS": 9.9, "HSE06, relaxed": 9.2}, "range_in_decades": 1.4}, "250 °C": {"prefactor_THz": 1.7, "log10_of_the_rate_per_second": {"r²SCAN": 9.6, "HSE06": 10.2, "DD-PBE0": 10.3, "HISS": 10.6, "HSE06, relaxed": 10.1}, "range_in_decades": 1.0}, "400 °C": {"prefactor_THz": 1.8, "log10_of_the_rate_per_second": {"r²SCAN": 10.2, "HSE06": 10.6, "DD-PBE0": 10.8, "HISS": 11.0, "HSE06, relaxed": 10.6}, "range_in_decades": 0.8}}}, {"hop": "the vacancy moves", "saddles_on_the_way": 1, "film's_change": {"furthest_move": "O by 3.76 Å", "move_over_0.5_Å": "2 O and 2 Zn", "bonds_broken": "2 In–O", "bonds_made": "2 In–O and 1 Zn–O"}, "saddle": {"its_unstable_mode_moves_most": "O", "moving_O's_metals": "Zn at 1.85 Å (4 O), In at 2.04 Å (5 O), In at 2.13 Å (6 O)", "atoms_within_3.5_Å_of_the_moving_O_xyz": "O 0.00 0.00 0.00; Zn -0.53 -0.55 1.69; In -0.20 1.50 -1.38; In 0.69 -1.76 -0.97; O 0.36 -0.25 -2.58; O 0.62 -2.12 1.43; O -1.90 2.05 -0.18; O 2.67 -0.96 -0.47; O 1.98 1.99 -1.04; O 0.70 1.22 2.69; Zn 2.35 -1.36 1.59; In 1.58 2.49 1.27; Al 3.13 0.73 -0.50; O -1.05 -2.98 -1.36; O -1.84 -0.14 2.95", "imaginary_wavenumber_cm⁻¹": 76}, "end": {"metals_about_the_emptied_site": "In2Zn"}, "end_over_the_start_eV": {"r²SCAN": -1.37, "HSE06": -1.29, "DD-PBE0": -1.27, "HISS": -1.18, "HSE06, relaxed": -1.3}, "barrier_eV": {"r²SCAN": 0.32, "HSE06": 0.3, "DD-PBE0": 0.29, "HISS": 0.25, "HSE06, relaxed": 0.31}, "barrier's_range_across_methods": {"eV": 0.08, "percent_of_their_mean": 26}, "zero-point_change_eV": 0.02, "rates": {"100 °C": {"prefactor_THz": 1.5, "log10_of_the_rate_per_second": {"r²SCAN": 7.8, "HSE06": 8.1, "DD-PBE0": 8.2, "HISS": 8.9, "HSE06, relaxed": 8.0}, "range_in_decades": 1.0}, "250 °C": {"prefactor_THz": 1.8, "log10_of_the_rate_per_second": {"r²SCAN": 9.1, "HSE06": 9.3, "DD-PBE0": 9.4, "HISS": 9.9, "HSE06, relaxed": 9.3}, "range_in_decades": 0.7}, "400 °C": {"prefactor_THz": 1.9, "log10_of_the_rate_per_second": {"r²SCAN": 9.9, "HSE06": 10.0, "DD-PBE0": 10.1, "HISS": 10.4, "HSE06, relaxed": 10.0}, "range_in_decades": 0.6}}}]}, {"charge": "0", "start": {"vacant_O_site_in_the_perfect_film": {"its_metals_(and_how_many_O_each_has)": "Zn at 1.98 Å (4 O), Zn at 2.03 Å (4 O), In at 2.22 Å (6 O), In at 2.22 Å (5 O)", "Bader_charge_e": -1.28, "electron's_potential_energy_over_the_mean_at_O_eV": -0.17}, "trapped_electrons": {"of_the_highest_filled_level": "In with 3 O has 19% (and gains 0.79 e), Zn with 3 O has 10% (and gains 0.23 e), Zn with 3 O has 9% (and gains 0.21 e)", "closest_of_those_metals": "In–Zn at 2.79 Å, against 3.36 in the perfect film"}}, "search": "14 relaxations at neighbouring places, 13 NEBs and 12 saddles", "ionising": "It can give electrons to the conduction band. In r²SCAN the lowest such way found has its top 0.46 eV over the start. That is only an upper bound, and has no rate, since the band lies well over its true edge at this k-point. That way is lower than any hop that was found at this charge, so in r²SCAN it would probably ionise first.", "hops": [{"hop": "the vacancy moves", "saddles_on_the_way": 2, "film's_change": {"furthest_move": "O by 3.29 Å", "move_over_0.5_Å": "1 O and 1 In", "bonds_broken": "2 In–O and 1 Zn–O", "bonds_made": "3 In–O and 2 Zn–O"}, "saddle": {"its_unstable_mode_moves_most": "O", "moving_O's_metals": "Zn at 1.95 Å (4 O), In at 2.01 Å (5 O)", "atoms_within_3.5_Å_of_the_moving_O_xyz": "O 0.00 0.00 0.00; Zn -0.47 1.72 0.80; In -1.29 -0.88 -1.26; Zn 2.39 1.20 -0.37; O 1.50 1.99 1.05; In -1.13 -0.71 2.43; O -1.32 2.66 -0.61; O 1.77 -2.07 1.35; O -0.10 -2.66 -1.63; O -0.57 1.35 2.78; In 0.57 -3.42 0.29", "imaginary_wavenumber_cm⁻¹": 182}, "end": {"trapped_electrons": {"of_the_highest_filled_level": "In with 4 O has 16% (and gains 0.50 e), In with 5 O has 12% (and gains 0.42 e), In with 5 O has 6% (and gains 0.22 e)", "closest_of_those_metals": "In–In at 3.01 Å, against 3.01 in the perfect film"}, "metals_about_the_emptied_site": "In3Zn"}, "end_over_the_start_eV": {"r²SCAN": -0.13, "HSE06": -0.07, "DD-PBE0": -0.06, "HISS": 0.01, "HSE06, relaxed": -0.03}, "barrier_eV": {"r²SCAN": 2.04, "HSE06": 2.04, "DD-PBE0": 2.08, "HISS": 2.13, "HSE06, relaxed": 2.07}, "barrier's_range_across_methods": {"eV": 0.09, "percent_of_their_mean": 4}, "repeats": [{"method": "Exact exchange with RPA correlation in our DFT code, on r²SCAN's orbitals, with a screening cutoff of 200 eV and at the same k-point and structures. The program warns of so coarse a mesh, but in one InGaZnO₄ cell a 2×2×2 one moved a level and two barriers by under 0.01 eV (about 1% of a barrier).", "barrier_eV": 2.14}], "zero-point_change_eV": 0.04, "rates": {"100 °C": {"prefactor_THz": 0.62, "log10_of_the_rate_per_second": {"HSE06": -15.8, "DD-PBE0": -16.2, "HISS": -17.0, "HSE06, relaxed": -16.2}, "range_in_decades": 1.2}, "250 °C": {"prefactor_THz": 0.79, "log10_of_the_rate_per_second": {"HSE06": -7.8, "DD-PBE0": -8.1, "HISS": -8.6, "HSE06, relaxed": -8.1}, "range_in_decades": 0.9}, "400 °C": {"prefactor_THz": 0.88, "log10_of_the_rate_per_second": {"HSE06": -3.3, "DD-PBE0": -3.6, "HISS": -4.0, "HSE06, relaxed": -3.6}, "range_in_decades": 0.7}}, "notes": ["At the saddle, in r²SCAN, the highest filled level lies over the conduction edge or within 0.3 eV of it, so in a larger cell the band may take its electrons."]}], "notes": ["The search went on past any minimum in which its electrons stayed on the same two metals, or in the same lone pair of a Sn, Sb or Ge, and counted that as its own site."]}], "note_on_the_runs": "A run of rough relaxations has up to four, with the time of all and the steps of the longest.", "run_times": ["rough r²SCAN relaxations of a search, in our DFT code, 8 runs (153 atoms): 62 to 874 s each on 4 vCPUs (AMD EPYC, Intel Xeon).", "rough r²SCAN bands, with their saddles and descents, in our DFT code, 28 runs (153 atoms): 255 to 2,640 s each on 4 vCPUs (AMD EPYC, Intel Xeon).", "r²SCAN saddle search and single point, in our DFT code, 5 runs (153 atoms): 194 to 219 s each on 8 vCPUs (AMD EPYC).", "single points in HSE06, DD-PBE0, HISS, with the search for lower states, in our DFT code, 6 runs (153 atoms): 880 to 1,870 s each on 16 vCPUs (AMD EPYC, Intel Xeon).", "HSE06 saddle search and single point, in our DFT code, 4 runs (153 atoms): 477 to 945 s each on 16 vCPUs (AMD EPYC, Intel Xeon).", "r²SCAN relaxation and single point, in our DFT code, 4 runs (153 atoms): 160 to 368 s each on 8 vCPUs (AMD EPYC, Intel Xeon).", "HSE06 relaxation and single point, in our DFT code, 4 runs (153 atoms): 431 to 1,054 s each on 16 vCPUs (Intel Xeon).", "the whole cell's rough r²SCAN force constants, by finite differences, in our DFT code, 6 runs (153 atoms): 2,250 to 3,874 s each on 16 vCPUs (AMD EPYC, Intel Xeon).", "single points in HSE06, DD-PBE0, HISS, with the search for lower states, in our DFT code (153 atoms): 40 s on one H100.", "single point with r²SCAN, then the RPA, in our DFT code, 4 runs (153 atoms): 77 to 79 s each on one H100.", "single points in HSE06, DD-PBE0, HISS, with the search for lower states, in our DFT code (153 atoms): 1,297 s on 32 vCPUs (AMD EPYC)."]}